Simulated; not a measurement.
{"series": "Adsorption of the hydrides of C, N, O and F on bare α-Al₂O₃(0001)", "what_changes": "the element", "about": "These values are gathered from the members' own records, and the series may have further members that aren't given here. A pair of members is compared in the methods that have both. The methods disagree on it if two put it in opposite orders, each by more than any stated margin, and it's otherwise too close to tell if one is within that margin. Signs are counted likewise. A percentage is null where the mean size is within the margin. Agreement between methods doesn't show that they're right.", "quantities": [{"quantity": "adsorption energy, in eV", "methods_and_checks": ["Plane-wave PAW DFT, with one adsorbate in a periodic slab's cell. A learned potential proposed the poses, r²SCAN+rVV10 relaxed the best, and the other functionals took its lowest structure, which they relaxed again on metals and left as it was elsewhere, so another form may be lower in them. Each value is for the lowest structure found in which the adsorbate stays whole, counted from the clean slab and the free adsorbate, and is negative for binding. A member that reacted in every start, or in effect in its lowest structure, is missing. Reactions weren't searched for and no barrier was calculated, so a member with no remark on a lower product may be only metastable too. Members can also differ in their cell, as each one's coverage shows, and unlike surfaces in their slab's thickness and in how fully they're ended."], "members": [{"member": "CH4", "note": "0.7 per nm²; C partly bonded to the surface's Al at 2.38 Å", "r²SCAN+rVV10": -0.38, "rev-vdW-DF2": -0.29, "RPBE-D3": -0.26, "HSE06-D3": -0.4, "ωB97M-V": -0.37}, {"member": "NH3", "note": "0.7 per nm²; N bonded to the surface's Al at 1.97 Å", "r²SCAN+rVV10": -1.83, "rev-vdW-DF2": -1.68, "RPBE-D3": -1.58, "HSE06-D3": -1.84, "ωB97M-V": -1.78}, {"member": "H2O", "note": "0.7 per nm²; O bonded to the surface's Al at 1.93 Å", "r²SCAN+rVV10": -1.43, "rev-vdW-DF2": -1.27, "RPBE-D3": -1.16, "HSE06-D3": -1.38, "ωB97M-V": -1.37}], "agreement": {"margin": 0.05, "all methods": {"on_each_member's_sign": {"agree": 3, "disagree": 0}, "on_each_pair's_order": {"agree": 3, "disagree": 0}}, "rev-vdW-DF2 against r²SCAN+rVV10": {"on_each_member's_sign": {"agree": 3, "disagree": 0}, "on_each_pair's_order": {"agree": 3, "disagree": 0}, "mean_difference": 0.133, "mean_absolute_difference_as_percent_of_the_mean_size": 11.0, "mean_absolute_difference_in_changes_between_members_as_percent_of_their_mean_size": 4.8}, "RPBE-D3 against r²SCAN+rVV10": {"on_each_member's_sign": {"agree": 3, "disagree": 0}, "on_each_pair's_order": {"agree": 3, "disagree": 0}, "mean_difference": 0.213, "mean_absolute_difference_as_percent_of_the_mean_size": 17.6, "mean_absolute_difference_in_changes_between_members_as_percent_of_their_mean_size": 10.3}, "HSE06-D3 against r²SCAN+rVV10": {"on_each_member's_sign": {"agree": 3, "disagree": 0}, "on_each_pair's_order": {"agree": 3, "disagree": 0}, "mean_difference": 0.00667, "mean_absolute_difference_as_percent_of_the_mean_size": 2.2, "mean_absolute_difference_in_changes_between_members_as_percent_of_their_mean_size": 4.8}, "ωB97M-V against r²SCAN+rVV10": {"on_each_member's_sign": {"agree": 3, "disagree": 0}, "on_each_pair's_order": {"agree": 3, "disagree": 0}, "mean_difference": 0.04, "mean_absolute_difference_as_percent_of_the_mean_size": 3.3, "mean_absolute_difference_in_changes_between_members_as_percent_of_their_mean_size": 3.4}}}]}